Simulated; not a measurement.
{"series": "F in conducting carbides, at vacancies", "what_changes": "the host", "about": "These values are gathered from the members' own records, and the series may have further members that aren't given here. A pair of members is compared in the methods that have both. The methods disagree on it if two put it in opposite orders, each by more than any stated margin, and it's otherwise too close to tell if one is within that margin. Signs are counted likewise. A percentage is null where the mean size is within the margin. Agreement between methods doesn't show that they're right.", "quantities": [{"quantity": "the static solution energy from the guest's element, with the removed atom going to its own pure element, in eV", "methods_and_checks": ["The guest's element is taken as F₂ gas. Calculated in VASP, in an ideal crystal, at r²SCAN's structures, which began from learned potentials' searches. The other methods are single points. We found no sound measurement for this sort of guest and host, so these values are unchecked."], "members": [{"member": "TiC (C site)", "r²SCAN": -3.79, "r²SCAN+rVV10": -3.83, "PBEsol": -3.4, "RPBE": -3.17}, {"member": "TiC (Ti site)", "note": "That vacancy isn't a plain one: when alone a host atom leaves its site, and with the guest a host atom leaves its site.", "r²SCAN": 1.69, "r²SCAN+rVV10": 1.76, "PBEsol": 1.48, "RPBE": 1.44}, {"member": "Ti₂AlC (Al site)", "r²SCAN": -1.95, "r²SCAN+rVV10": -1.95, "PBEsol": -1.65, "RPBE": -1.49}, {"member": "Ti₂AlC (C site)", "r²SCAN": -1.26, "r²SCAN+rVV10": -1.37, "PBEsol": -1.22, "RPBE": -0.75}, {"member": "Ti₂AlC (Ti site)", "note": "That vacancy isn't a plain one: when alone a host atom takes another element's site, and with the guest a host atom takes another element's site.", "r²SCAN": -0.58, "r²SCAN+rVV10": -0.57, "PBEsol": -0.27, "RPBE": -0.15}, {"member": "Ti₃SiC₂ (C site)", "r²SCAN": -1.58, "r²SCAN+rVV10": -1.65, "PBEsol": -1.56, "RPBE": -1.17}, {"member": "Ti₃SiC₂ (Si site)", "r²SCAN": -2.55, "r²SCAN+rVV10": -2.5, "PBEsol": -1.74, "RPBE": -1.86}, {"member": "Ti₃SiC₂ (Ti site)", "note": "Ti has 2 kinds of site, and its lowest vacancy found is on the Wyckoff site 4f with or without the guest. That vacancy isn't a plain one: when alone a host atom takes another element's site, and with the guest a host atom takes another element's site.", "r²SCAN": 0.3, "r²SCAN+rVV10": 0.34, "PBEsol": 0.81, "RPBE": 0.78}, {"member": "VC (C site)", "note": "Its own record lists a doubt.", "r²SCAN": -3.36, "r²SCAN+rVV10": -3.37, "PBEsol": -2.84, "RPBE": -2.76}, {"member": "VC (V site)", "note": "That vacancy isn't a plain one: when alone a host atom leaves its site, and with the guest a host atom leaves its site. Its own record lists a doubt.", "r²SCAN": 0.92, "r²SCAN+rVV10": 1.01, "PBEsol": 1.09, "RPBE": 0.9}, {"member": "V₂AlC (Al site)", "r²SCAN": -0.44, "r²SCAN+rVV10": -0.45, "PBEsol": -0.33, "RPBE": -0.17}, {"member": "V₂AlC (C site)", "note": "The guest is hardly bound, or repelled, at the places tried near that vacancy, and one further off may bind it more.", "r²SCAN": 0.72, "r²SCAN+rVV10": 0.65, "PBEsol": 0.96, "RPBE": 1.21}, {"member": "V₂AlC (V site)", "note": "That vacancy isn't a plain one: with the guest a host atom takes another element's site.", "r²SCAN": 0.46, "r²SCAN+rVV10": 0.47, "PBEsol": 0.72, "RPBE": 0.79}, {"member": "ZrC (C site)", "r²SCAN": -4.02, "r²SCAN+rVV10": -4.06, "PBEsol": -3.58, "RPBE": -3.31}, {"member": "ZrC (Zr site)", "note": "That vacancy isn't a plain one: when alone a host atom leaves its site, and with the guest a host atom leaves its site.", "r²SCAN": 2.59, "r²SCAN+rVV10": 2.76, "PBEsol": 2.82, "RPBE": 2.51}, {"member": "NbC (C site)", "note": "Its own record lists a doubt.", "r²SCAN": -2.67, "r²SCAN+rVV10": -2.67, "PBEsol": -2.13, "RPBE": -1.98}, {"member": "NbC (Nb site)", "note": "That vacancy isn't a plain one: with the guest a host atom leaves its site. Its own record lists a doubt.", "r²SCAN": 2.25, "r²SCAN+rVV10": 2.36, "PBEsol": 2.81, "RPBE": 2.54}, {"member": "Mo₂C (C site)", "r²SCAN": 0.6, "r²SCAN+rVV10": 0.57, "PBEsol": 1.13, "RPBE": 1.36}, {"member": "Mo₂C (Mo site)", "r²SCAN": 0.49, "r²SCAN+rVV10": 0.55, "PBEsol": 1.29, "RPBE": 1.18}, {"member": "hexagonal MoC (C site)", "r²SCAN": -0.77, "r²SCAN+rVV10": -0.82, "PBEsol": -0.23, "RPBE": 0.07}, {"member": "hexagonal MoC (Mo site)", "note": "That vacancy isn't a plain one: with the guest a host atom leaves its site.", "r²SCAN": 4.02, "r²SCAN+rVV10": 4.12, "PBEsol": 4.68, "RPBE": 4.5}, {"member": "HfC (C site)", "r²SCAN": -3.37, "r²SCAN+rVV10": -3.41, "PBEsol": -3.01, "RPBE": -2.72}, {"member": "HfC (Hf site)", "note": "That vacancy isn't a plain one: when alone a host atom leaves its site, and with the guest a host atom leaves its site.", "r²SCAN": 3.69, "r²SCAN+rVV10": 3.85, "PBEsol": 4.07, "RPBE": 3.67}, {"member": "TaC (C site)", "r²SCAN": -1.69, "r²SCAN+rVV10": -1.7, "PBEsol": -1.36, "RPBE": -1.08}, {"member": "TaC (Ta site)", "note": "That vacancy isn't a plain one: with the guest a host atom leaves its site.", "r²SCAN": 3.09, "r²SCAN+rVV10": 3.2, "PBEsol": 3.49, "RPBE": 3.36}, {"member": "Ta₂AlC (Al site)", "r²SCAN": -0.65, "r²SCAN+rVV10": -0.66, "PBEsol": -0.28, "RPBE": -0.13}, {"member": "Ta₂AlC (C site)", "note": "The guest is hardly bound, or repelled, at the places tried near that vacancy, and one further off may bind it more.", "r²SCAN": 0.69, "r²SCAN+rVV10": 0.62, "PBEsol": 0.88, "RPBE": 1.16}, {"member": "Ta₂AlC (Ta site)", "r²SCAN": 0.01, "r²SCAN+rVV10": 0.07, "PBEsol": 0.59, "RPBE": 0.43}, {"member": "Ta₂C (C site)", "r²SCAN": 1.58, "r²SCAN+rVV10": 1.52, "PBEsol": 1.42, "RPBE": 1.89}, {"member": "Ta₂C (Ta site)", "r²SCAN": 1.56, "r²SCAN+rVV10": 1.63, "PBEsol": 1.98, "RPBE": 1.93}, {"member": "WC (C site)", "r²SCAN": 0.36, "r²SCAN+rVV10": 0.3, "PBEsol": 0.86, "RPBE": 1.17}, {"member": "WC (W site)", "r²SCAN": 5.3, "r²SCAN+rVV10": 5.38, "PBEsol": 5.72, "RPBE": 5.51}, {"member": "W₂C (C site)", "note": "C has 2 kinds of site, and its lowest vacancy found is on the Wyckoff site 2d alone, and on the site 1a with the guest, so the binding energy includes that move.", "r²SCAN": -0.1, "r²SCAN+rVV10": -0.14, "PBEsol": 0.61, "RPBE": 0.68}, {"member": "W₂C (W site)", "r²SCAN": -0.66, "r²SCAN+rVV10": -0.61, "PBEsol": 0.2, "RPBE": 0.1}], "agreement": {"margin": 0.03, "all methods": {"on_each_member's_sign": {"agree": 30, "disagree": 3, "too_close_to_tell": 1}, "on_each_pair's_order": {"agree": 527, "disagree": 25, "too_close_to_tell": 9}}, "r²SCAN+rVV10 against r²SCAN": {"on_each_member's_sign": {"agree": 33, "disagree": 0, "too_close_to_tell": 1}, "on_each_pair's_order": {"agree": 554, "disagree": 1, "too_close_to_tell": 6}, "mean_difference": 0.0153, "mean_absolute_difference_as_percent_of_the_mean_size": 3.3, "mean_absolute_difference_in_changes_between_members_as_percent_of_their_mean_size": 3.1}, "PBEsol against r²SCAN": {"on_each_member's_sign": {"agree": 31, "disagree": 2, "too_close_to_tell": 1}, "on_each_pair's_order": {"agree": 534, "disagree": 18, "too_close_to_tell": 9}, "mean_difference": 0.386, "mean_absolute_difference_as_percent_of_the_mean_size": 23.2, "mean_absolute_difference_in_changes_between_members_as_percent_of_their_mean_size": 11.0}, "RPBE against r²SCAN": {"on_each_member's_sign": {"agree": 30, "disagree": 3, "too_close_to_tell": 1}, "on_each_pair's_order": {"agree": 529, "disagree": 18, "too_close_to_tell": 14}, "mean_difference": 0.458, "mean_absolute_difference_as_percent_of_the_mean_size": 27.3, "mean_absolute_difference_in_changes_between_members_as_percent_of_their_mean_size": 11.5}}}, {"quantity": "the static binding energy of an interstitial guest to the vacancy, positive where they attract, in eV", "methods_and_checks": ["Calculated in VASP, in an ideal crystal, at r²SCAN's structures, which began from learned potentials' searches. The other methods are single points. We found no sound measurement for this sort of guest and host, so these values are unchecked."], "members": [{"member": "TiC (C site)", "r²SCAN": 3.74, "r²SCAN+rVV10": 3.86, "PBEsol": 3.28, "RPBE": 3.12}, {"member": "TiC (Ti site)", "note": "That vacancy isn't a plain one: when alone a host atom leaves its site, and with the guest a host atom leaves its site.", "r²SCAN": 3.91, "r²SCAN+rVV10": 4.04, "PBEsol": 3.51, "RPBE": 3.31}, {"member": "Ti₂AlC (Al site)", "r²SCAN": 1.79, "r²SCAN+rVV10": 1.8, "PBEsol": 1.68, "RPBE": 1.67}, {"member": "Ti₂AlC (C site)", "r²SCAN": 1.43, "r²SCAN+rVV10": 1.46, "PBEsol": 1.4, "RPBE": 1.17}, {"member": "Ti₂AlC (Ti site)", "note": "That vacancy isn't a plain one: when alone a host atom takes another element's site, and with the guest a host atom takes another element's site.", "r²SCAN": 1.91, "r²SCAN+rVV10": 1.91, "PBEsol": 1.78, "RPBE": 1.77}, {"member": "Ti₃SiC₂ (C site)", "r²SCAN": 1.91, "r²SCAN+rVV10": 2.0, "PBEsol": 2.02, "RPBE": 1.66}, {"member": "Ti₃SiC₂ (Si site)", "r²SCAN": 2.19, "r²SCAN+rVV10": 2.28, "PBEsol": 2.22, "RPBE": 2.02}, {"member": "Ti₃SiC₂ (Ti site)", "note": "Ti has 2 kinds of site, and its lowest vacancy found is on the Wyckoff site 4f with or without the guest. That vacancy isn't a plain one: when alone a host atom takes another element's site, and with the guest a host atom takes another element's site.", "r²SCAN": 2.26, "r²SCAN+rVV10": 2.35, "PBEsol": 2.32, "RPBE": 2.11}, {"member": "VC (C site)", "note": "Its own record lists a doubt.", "r²SCAN": 2.7, "r²SCAN+rVV10": 2.82, "PBEsol": 2.46, "RPBE": 2.25}, {"member": "VC (V site)", "note": "That vacancy isn't a plain one: when alone a host atom leaves its site, and with the guest a host atom leaves its site. Its own record lists a doubt.", "r²SCAN": 3.47, "r²SCAN+rVV10": 3.63, "PBEsol": 3.29, "RPBE": 2.97}, {"member": "V₂AlC (Al site)", "r²SCAN": 1.47, "r²SCAN+rVV10": 1.5, "PBEsol": 1.55, "RPBE": 1.49}, {"member": "V₂AlC (C site)", "note": "The guest is hardly bound, or repelled, at the places tried near that vacancy, and one further off may bind it more.", "r²SCAN": -0.03, "r²SCAN+rVV10": -0.01, "PBEsol": -0.08, "RPBE": -0.21}, {"member": "V₂AlC (V site)", "note": "That vacancy isn't a plain one: with the guest a host atom takes another element's site.", "r²SCAN": 1.31, "r²SCAN+rVV10": 1.32, "PBEsol": 1.48, "RPBE": 1.35}, {"member": "ZrC (C site)", "r²SCAN": 4.25, "r²SCAN+rVV10": 4.34, "PBEsol": 3.9, "RPBE": 3.8}, {"member": "ZrC (Zr site)", "note": "That vacancy isn't a plain one: when alone a host atom leaves its site, and with the guest a host atom leaves its site.", "r²SCAN": 4.56, "r²SCAN+rVV10": 4.67, "PBEsol": 4.27, "RPBE": 4.16}, {"member": "NbC (C site)", "note": "Its own record lists a doubt.", "r²SCAN": 4.11, "r²SCAN+rVV10": 4.2, "PBEsol": 3.88, "RPBE": 3.78}, {"member": "NbC (Nb site)", "note": "That vacancy isn't a plain one: with the guest a host atom leaves its site. Its own record lists a doubt.", "r²SCAN": 3.51, "r²SCAN+rVV10": 3.6, "PBEsol": 3.89, "RPBE": 3.58}, {"member": "Mo₂C (C site)", "r²SCAN": 0.72, "r²SCAN+rVV10": 0.73, "PBEsol": 0.78, "RPBE": 0.72}, {"member": "Mo₂C (Mo site)", "r²SCAN": 2.31, "r²SCAN+rVV10": 2.39, "PBEsol": 2.45, "RPBE": 2.36}, {"member": "hexagonal MoC (C site)", "r²SCAN": 4.81, "r²SCAN+rVV10": 4.87, "PBEsol": 4.6, "RPBE": 4.46}, {"member": "hexagonal MoC (Mo site)", "note": "That vacancy isn't a plain one: with the guest a host atom leaves its site.", "r²SCAN": 3.9, "r²SCAN+rVV10": 3.94, "PBEsol": 3.85, "RPBE": 3.75}, {"member": "HfC (C site)", "r²SCAN": 4.98, "r²SCAN+rVV10": 5.07, "PBEsol": 4.53, "RPBE": 4.46}, {"member": "HfC (Hf site)", "note": "That vacancy isn't a plain one: when alone a host atom leaves its site, and with the guest a host atom leaves its site.", "r²SCAN": 5.65, "r²SCAN+rVV10": 5.75, "PBEsol": 5.23, "RPBE": 5.15}, {"member": "TaC (C site)", "r²SCAN": 4.8, "r²SCAN+rVV10": 4.87, "PBEsol": 4.63, "RPBE": 4.52}, {"member": "TaC (Ta site)", "note": "That vacancy isn't a plain one: with the guest a host atom leaves its site.", "r²SCAN": 2.82, "r²SCAN+rVV10": 2.93, "PBEsol": 3.52, "RPBE": 3.03}, {"member": "Ta₂AlC (Al site)", "r²SCAN": 1.16, "r²SCAN+rVV10": 1.16, "PBEsol": 1.12, "RPBE": 1.1}, {"member": "Ta₂AlC (C site)", "note": "The guest is hardly bound, or repelled, at the places tried near that vacancy, and one further off may bind it more.", "r²SCAN": -0.87, "r²SCAN+rVV10": -0.88, "PBEsol": -0.78, "RPBE": -0.85}, {"member": "Ta₂AlC (Ta site)", "r²SCAN": 0.91, "r²SCAN+rVV10": 0.89, "PBEsol": 0.88, "RPBE": 0.93}, {"member": "Ta₂C (C site)", "r²SCAN": 1.02, "r²SCAN+rVV10": 1.05, "PBEsol": 1.16, "RPBE": 1.08}, {"member": "Ta₂C (Ta site)", "r²SCAN": 2.85, "r²SCAN+rVV10": 2.9, "PBEsol": 2.84, "RPBE": 2.91}, {"member": "WC (C site)", "r²SCAN": 4.49, "r²SCAN+rVV10": 4.54, "PBEsol": 4.48, "RPBE": 4.24}, {"member": "WC (W site)", "r²SCAN": 3.41, "r²SCAN+rVV10": 3.47, "PBEsol": 3.72, "RPBE": 3.56}, {"member": "W₂C (C site)", "note": "C has 2 kinds of site, and its lowest vacancy found is on the Wyckoff site 2d alone, and on the site 1a with the guest, so the binding energy includes that move.", "r²SCAN": 0.11, "r²SCAN+rVV10": 0.06, "PBEsol": -0.01, "RPBE": 0.08}, {"member": "W₂C (W site)", "r²SCAN": 1.95, "r²SCAN+rVV10": 1.98, "PBEsol": 2.09, "RPBE": 1.97}], "agreement": {"margin": 0.03, "all methods": {"on_each_member's_sign": {"agree": 32, "disagree": 0, "too_close_to_tell": 2}, "on_each_pair's_order": {"agree": 533, "disagree": 16, "too_close_to_tell": 12}}, "r²SCAN+rVV10 against r²SCAN": {"on_each_member's_sign": {"agree": 33, "disagree": 0, "too_close_to_tell": 1}, "on_each_pair's_order": {"agree": 555, "disagree": 0, "too_close_to_tell": 6}, "mean_difference": 0.0582, "mean_absolute_difference_as_percent_of_the_mean_size": 2.3, "mean_absolute_difference_in_changes_between_members_as_percent_of_their_mean_size": 3.0}, "PBEsol against r²SCAN": {"on_each_member's_sign": {"agree": 32, "disagree": 0, "too_close_to_tell": 2}, "on_each_pair's_order": {"agree": 537, "disagree": 13, "too_close_to_tell": 11}, "mean_difference": -0.0462, "mean_absolute_difference_as_percent_of_the_mean_size": 7.0, "mean_absolute_difference_in_changes_between_members_as_percent_of_their_mean_size": 14.5}, "RPBE against r²SCAN": {"on_each_member's_sign": {"agree": 33, "disagree": 0, "too_close_to_tell": 1}, "on_each_pair's_order": {"agree": 541, "disagree": 10, "too_close_to_tell": 10}, "mean_difference": -0.178, "mean_absolute_difference_as_percent_of_the_mean_size": 8.2, "mean_absolute_difference_in_changes_between_members_as_percent_of_their_mean_size": 14.1}}}]}